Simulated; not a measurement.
{"property": "nucleation of a metal on a surface: a small cluster, flat against heaped", "metal": "Re", "atoms": 2, "substrate": "θ-TaN(0001), with a full layer of NH in the places of the next N", "series": ["Re clusters on θ-TaN(0001), with a full layer of NH in the places of the next N, by the number of atoms", "Clusters of 2 atoms on θ-TaN(0001), with a full layer of NH in the places of the next N, by the metal", "Clusters of 2 Re atoms, by the substrate"], "slab": "The slab was cut from the bulk crystal, with 7 atomic layers, and Ta outermost on both sides before its top was covered. The lowest 3 are held at the bulk's places. Its cell has 108 atoms. θ-TaN has the structure of WC, and isn't the usual hexagonal phase, ε. Barrier films are mostly cubic or amorphous. The full, ordered layer is an idealised ending.", "method": "Plane-wave PAW DFT, with a dipole correction, a 3×3 k-mesh and 0.15 eV of Gaussian smearing, from which the energies are extrapolated to none. PBEsol (cutoff 510 eV) chose the structures. r²SCAN+rVV10 (510 eV) and RPBE (510 eV) relaxed those again wherever they give a value, with no wider search. All are on r²SCAN+rVV10's lattice. In the DFT code each final energy had a search for lower electronic states with collinear spins, which doesn't try every magnetic order. There is no spin–orbit, zero-point or thermal term, and no vibrations were calculated. The free atom is in each method's lowest state, which needn't be the real atom's.", "search": "The learned potentials PET-MAD-S v1.6.0 and PET-OMat-S v1.0.0 (with D3) and a third one relaxed 406 random, grown and altered starts, some of them as deep as the lone adatom, and any that split or came within 4.3 Å of its periodic image was dropped. PBEsol at 450 eV on a 2×2 k-mesh shifted off Γ began to relax 24 of their low structures, and went on with 11, of which 4 had the full settings. A potential also chose some of the relaxations' steps, but every structure here ends on DFT's own forces (at most 0.06 eV/Å, or 0.08 in the other relaxed methods).", "definitions": "A cluster is heaped if an atom sits on top of others, or stands over 1.2 Å above one and clearly further from the slab, so an upright one counts. Any other is called flat, and can be tilted, puckered or even three-dimensional. Either may be a saddle. One under which a bond of the slab has parted counts apart, as reacted. Reactions, alloying and defects weren't searched for. But for their difference, the energies are of the lower of flat and heaped, and a positive binding is a gain.", "known_errors": "This method missed our own marks against measurements. In r²SCAN+rVV10, dimers' binding on metals had a median error of 47% (0.09 eV; always guessing the measured median gives 34%), too strong in 6 of 14, with the right sign in 10 of 11 changes over 0.1 eV. Lone atoms' binding, nearly all on metals, had a median error of 26% (0.53 eV; always guessing the measured median gives 15%), too strong in 21 of 26, with the right sign in 48 of 62 changes over 0.1 eV. Whether the flat cluster of six is the lower gave the observed wetting in 50 of 59 pairs, and wrongly said 'wets' in 9 and 'does not wet' in 0, while guessing that metals alone are wetted gets 50. No nitride, silica or passivated face was among these. A search of twice the effort from another seed, on 25 random pairs of this sort, ended over 0.1 eV lower for 8 of 129 structures and as much higher for 1 (by at most 1.2 eV, or 11% of that one's binding against free atoms). It found 6 forms that the first hadn't, and missed 3. With a denser mesh (and a metal one layer thicker) or a wider sheet, the binding per atom of 12 clusters of four against free atoms moved by at most 0.09 eV (2%). Heaped less flat moved by at most 0.11 eV (10% of its mean size), but for one case whose new search missed the lowest heap, by 2.0 eV.", "doubts": ["Some of these results are doubtful; see the notes after them."], "note": "Its flat form's atoms differ in height by 0.9 Å, so that form isn't a level layer.", "energies_eV": {"heaped less flat, for the whole cluster (positive if flat is lower)": {"PBEsol": -1.19, "r²SCAN+rVV10": -1.01, "RPBE": -1.5}, "binding per atom, against lone adatoms": {"PBEsol": 0.6, "r²SCAN+rVV10": 0.63, "RPBE": 0.99}, "binding of the last atom, against a lone adatom": {"PBEsol": 1.19, "r²SCAN+rVV10": 1.26, "RPBE": 1.99}, "energy per atom over the bulk metal": {"PBEsol": 4.12, "r²SCAN+rVV10": 4.07, "RPBE": 3.77}, "binding per atom, against free atoms": {"PBEsol": 4.67, "r²SCAN+rVV10": 3.89, "RPBE": 3.28}}, "agreement_on_the_sign": {"heaped less flat, for the whole cluster (positive if flat is lower)": "all 3 methods agree", "binding per atom, against lone adatoms": "all 3 methods agree"}, "reacted_over_the_lowest_intact_in_PBEsol_eV": -3.61, "structures_in_PBEsol": {"surface_cell_ang": [[10.15, 0.0], [-5.07, 8.79]], "flat": {"shape": "a line", "raised_atoms": 0, "distances_between_neighbours_ang": [2.21], "each_atom's_nearest_in_the_slab_ang": ["N 1.97", "N 1.91, N 1.99"], "heights_over_the_clean_slab's_highest_atom_but_H_ang": [2.01, 1.08], "largest_move_of_a_slab_atom_but_H_ang": 0.56, "bader_charge_e": 0.88, "atoms'_Hirshfeld_moments_muB": [1.0, -0.1], "moment_of_the_cell_muB": 1.1, "work_function_eV": 3.46, "binding_within_the_cluster_lifted_off_and_frozen_eV": 4.14, "binding_of_that_frozen_cluster_to_the_slab_eV": 4.01, "distance_to_its_periodic_image_ang": 8.2, "atoms_from_its_middle_ang": ["Re -1.00 -0.01 0.47", "Re 1.00 0.01 -0.47"], "nearest_slab_atoms_ang": ["N 0.89 1.76 -1.25", "N -1.90 -0.14 -1.29", "N 0.75 -1.70 -1.43", "H -2.84 -0.51 -0.97", "H 1.11 2.40 -0.46", "N 3.21 -0.12 -1.41", "H 0.50 -2.38 -0.68", "H 3.62 -0.15 -0.47", "Ta -0.23 -0.22 -2.79", "Ta 2.42 1.35 -2.73", "H -1.79 2.76 -0.51", "Ta 2.41 -1.60 -2.75", "H -1.83 -3.03 -0.53"]}, "heaped": {"shape": "a line", "raised_atoms": 1, "distances_between_neighbours_ang": [2.15], "each_atom's_nearest_in_the_slab_ang": ["N 2.00, N 2.00, N 2.00", "H 3.54"], "heights_over_the_clean_slab's_highest_atom_but_H_ang": [1.14, 3.29], "largest_move_of_a_slab_atom_but_H_ang": 0.12, "bader_charge_e": 0.71, "atoms'_Hirshfeld_moments_muB": [-0.3, 1.7], "moment_of_the_cell_muB": 1.5, "work_function_eV": 3.32, "binding_within_the_cluster_lifted_off_and_frozen_eV": 4.37, "binding_of_that_frozen_cluster_to_the_slab_eV": 4.97, "distance_to_its_periodic_image_ang": 10.1, "atoms_from_its_middle_ang": ["Re 0.00 0.00 -1.07", "Re 0.00 0.00 1.07"], "nearest_slab_atoms_ang": ["N -0.86 1.48 -2.10", "N 1.71 0.00 -2.10", "N -0.86 -1.49 -2.09", "H -1.26 2.18 -1.42", "H 2.51 0.00 -1.42", "H -1.26 -2.18 -1.42", "Ta 0.86 1.48 -3.43", "Ta -1.72 0.00 -3.43", "Ta 0.86 -1.49 -3.43", "H 1.68 2.91 -1.18", "H -3.37 -0.01 -1.18", "H 1.68 -2.92 -1.18"]}, "reacted": {"shape": "a line", "distances_between_neighbours_ang": [2.57], "each_atom's_nearest_in_the_slab_ang": ["N 1.91, N 1.98, N 2.04", "H 1.71, N 1.89, N 1.93, N 2.02"], "heights_over_the_clean_slab's_highest_atom_but_H_ang": [0.92, 1.02], "slab_bonds_parted": {"H–N": 1, "N–Ta": 3}, "largest_move_of_a_slab_atom_but_H_ang": 2.5, "bader_charge_e": 1.85, "atoms'_Hirshfeld_moments_muB": [0.0, 0.0], "moment_of_the_cell_muB": 0.0, "work_function_eV": 2.95, "distance_to_its_periodic_image_ang": 7.9, "atoms_from_its_middle_ang": ["Re -1.07 0.71 -0.05", "Re 1.07 -0.71 0.05"], "nearest_slab_atoms_ang": ["H 2.03 -1.16 1.39", "N 0.33 -2.18 -0.88", "N 0.00 0.13 1.42", "N -2.28 -0.66 -0.82", "N 2.88 -0.75 -0.85", "N -2.23 2.20 -0.83", "H -2.64 2.69 -0.02", "H 3.58 -0.96 -0.13", "H -2.79 -1.16 -0.07", "Ta -0.57 -0.76 -2.24", "Ta -0.51 2.25 -2.19", "H -0.11 0.00 2.43", "Ta 2.02 0.76 -2.15", "Ta 2.02 -2.19 -2.21", "Ta -3.09 0.76 -2.19", "H 0.32 3.70 0.06", "H 2.82 -3.57 0.04"]}}, "lone_adatom": {"binding_against_the_free_atom_eV": {"PBEsol": 4.07, "r²SCAN+rVV10": 3.25, "RPBE": 2.28}, "in_PBEsol": {"each_atom's_nearest_in_the_slab_ang": ["N 1.94, N 1.94, N 1.94"], "heights_over_the_clean_slab's_highest_atom_but_H_ang": [0.67], "largest_move_of_a_slab_atom_but_H_ang": 0.38, "bader_charge_e": 0.58, "atoms'_Hirshfeld_moments_muB": [0.0], "moment_of_the_cell_muB": 0.0, "work_function_eV": 2.55}}, "free_atom's_unpaired_electrons": {"PBEsol": 5.0, "r²SCAN+rVV10": 5.0, "RPBE": 5.0}, "bulk_metal_cohesive_energy_eV": {"PBEsol": 8.79, "r²SCAN+rVV10": 7.96, "RPBE": 7.05}, "clean_slab_in_PBEsol": {"work_function_eV": 2.85}, "notes_on_the_results": {"doubts": ["With 1 and 2 Re a reacted structure lies lower in PBEsol, so the intact ones that the energies use are only metastable.", "The program questioned the state or energy of the lone adatom in r²SCAN+rVV10 (unconfirmed_state) and the clean slab in r²SCAN+rVV10 (lower_energy_magnetic_state).", "The clean slab is magnetic in r²SCAN+rVV10, which may be an artefact, and the energies there include whatever of that magnetism the metal quenches."]}, "run_times": ["relaxations with a learned potential, and not DFT, 6 runs (109 to 110 atoms): 1 to 11 s each on one shared H100.", "search for a cluster's structures on the learned potential PET-MAD-S v1.6.0, 2 runs (109 to 110 atoms): 787 to 858 s each on 8 vCPUs (AMD EPYC).", "search for a cluster's structures on the learned potential PET-OMat-S v1.0.0, 2 runs (109 to 110 atoms): 234 to 664 s each on 8 vCPUs (AMD EPYC).", "PBEsol points of a first look at a cluster, in the DFT code, 5 runs (109 to 110 atoms): 13 to 19 s each on one H100.", "PBEsol points of a first look at a cluster (first steps chosen on PET-MAD-S v1.6.0, corrected to them), in the DFT code, 11 runs (109 to 110 atoms): 21 to 34 s each on one H100.", "PBEsol points of a first look at a cluster (first steps chosen on PET-OMat-S v1.0.0, corrected to them), in the DFT code, 14 runs (109 to 110 atoms): 19 to 32 s each on one H100.", "PBEsol points that relax a cluster (first steps chosen on PET-OMat-S v1.0.0, corrected to them), in the DFT code, 4 runs (110 atoms): 40 to 54 s each on one H100.", "PBEsol points that relax a cluster (first steps chosen on PET-MAD-S v1.6.0, corrected to them), in the DFT code, 6 runs (109 to 110 atoms): 26 to 71 s each on one H100.", "PBEsol points that relax a cluster, in the DFT code (110 atoms): 19 s on one H100.", "PBEsol points that relax a cluster, with the search for lower states (first steps chosen on PET-MAD-S v1.6.0, corrected to them), in the DFT code, 4 runs (109 to 110 atoms): 58 to 112 s each on one H100.", "PBEsol points that relax a cluster, with the search for lower states (first steps chosen on PET-OMat-S v1.0.0, corrected to them), in the DFT code (110 atoms): 55 s on one H100.", "search for a cluster's structures at the lone adatom's depth, on the learned potential PET-MAD-S v1.6.0, 3 runs (110 atoms): 132 to 151 s each on 16 vCPUs (Intel Xeon).", "search for a cluster's structures at the lone adatom's depth, on the learned potential PET-OMat-S v1.0.0, 3 runs (110 atoms): 70 to 130 s each on 16 vCPUs (AMD EPYC, Intel Xeon).", "r²SCAN+rVV10 points that relax a cluster, with the search for lower states (first steps chosen on PET-MAD-S v1.6.0, corrected to them), in the DFT code (110 atoms): 162 s on one H100.", "RPBE points that relax a cluster, with the search for lower states (first steps chosen on PET-MAD-S v1.6.0, corrected to them), in the DFT code (110 atoms): 60 s on one H100.", "PBEsol single points of a cluster lifted off its slab, with the search for lower states, in the DFT code, 2 runs (2 atoms): 12 to 13 s each on one H100.", "r²SCAN+rVV10 points that relax a cluster, with the search for lower states (first steps chosen on PET-OMat-S v1.0.0, corrected to them), in the DFT code (110 atoms): 181 s on one H100.", "RPBE points that relax a cluster, with the search for lower states (first steps chosen on PET-OMat-S v1.0.0, corrected to them), in the DFT code (110 atoms): 83 s on one H100.", "r²SCAN+rVV10 relaxation of a clean slab (108 atoms): 5,467 s on 16 vCPUs (AMD EPYC).", "PBEsol relaxation of a clean slab, 2 runs (108 atoms): 94 to 536 s each on 16 vCPUs (AMD EPYC).", "test of whether clusters break a slab's bonds, on the learned potential PET-MAD-S v1.6.0 (112 atoms): 329 s on 4 vCPUs (AMD EPYC).", "test of whether clusters break a slab's bonds, on the learned potential PET-OMat-S v1.0.0 (112 atoms): 149 s on 4 vCPUs (Intel Xeon).", "drawing of a cluster's random starts, 14 runs (109 to 114 atoms): 2 to 3 s each on 4 vCPUs (AMD EPYC, Intel Xeon).", "PBEsol points that relax a cluster, with the search for lower states, in the DFT code (109 atoms): 39 s on one H100.", "r²SCAN+rVV10 points that relax a cluster, with the search for lower states, in the DFT code (109 atoms): 162 s on one H100.", "RPBE relaxation of a clean slab, 2 runs (108 atoms): 120 to 1,288 s each on 16 vCPUs (AMD EPYC).", "RPBE points that relax a cluster, with the search for lower states, in the DFT code (109 atoms): 40 s on one H100.", "PBEsol single point of a clean slab, with the search for lower states, in the DFT code (108 atoms): 505 s on 16 vCPUs (AMD EPYC).", "PBEsol states of a free atom in the DFT code (1 atoms): 14 s on 8 vCPUs (AMD EPYC).", "PBEsol relaxation of a bulk metal in the DFT code (2 atoms): 11 s on 8 vCPUs (AMD EPYC).", "r²SCAN+rVV10 single point of a clean slab, with the search for lower states, in the DFT code (108 atoms): 3,111 s on 16 vCPUs (AMD EPYC).", "r²SCAN+rVV10 states of a free atom in the DFT code (1 atoms): 32 s on 8 vCPUs (AMD EPYC).", "r²SCAN+rVV10 relaxation of a bulk metal in the DFT code (2 atoms): 18 s on 8 vCPUs (AMD EPYC).", "RPBE single point of a clean slab, with the search for lower states, in the DFT code (108 atoms): 939 s on 16 vCPUs (AMD EPYC).", "RPBE states of a free atom in the DFT code (1 atoms): 13 s on 8 vCPUs (AMD EPYC).", "RPBE relaxation of a bulk metal in the DFT code (2 atoms): 11 s on 8 vCPUs (AMD EPYC)."]}